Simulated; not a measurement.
{"property": "local vibrational modes of a defect", "host": "monoclinic HfO₂", "formula": "HfO2", "defect": "an interstitial F", "symbol": "F_i", "charge": "-1", "space_group_of_the_host": "P2_1/c", "series": ["Local modes of an interstitial atom in monoclinic HfO₂", "Local modes of F_i in monoclinic HfO₂, by charge", "Local modes of F_i(-1) across hosts"], "method": "Every value is calculated by DFT, and not measured, in the plane-wave PAW program VASP 6.6.1, and is in the meta-GGA r²SCAN unless it's under another method's name. The cell has 96 sites, on the lattice of r²SCAN in our DFT code, with one mean-value k-point, a cutoff of 500 eV and the PAW files F_GW_new, Hf_sv_GW and O_GW_new. Its charge has a uniform background, and its forces no correction for that. Each run began with a rough one in PBEsol, from neutral atoms, whose mismatch in charge can set off a BRMIX warning there. The form and spin that it starts from were the lowest at this charge in HSE06, in a search of many sites, shapes and spins in our DFT code, on an earlier build, in which this charge is stable for some Fermi levels. That leaves out states whose carrier spreads into the host's bands. Such a search misses a lower form in about 4% of cases. r²SCAN relaxed that start, and moved the light atom (F#1) by ±0.02 Å along three axes. The other force constants began as the perfect supercell's in r²SCAN, with guessed springs for new bonds. Those that a local mode needs were then calculated, by further moves along it, until at least 95% of it lay along calculated moves. That analysis is by our own code. To compare methods, the screened hybrid HSE06 and the GGAs PBEsol and RPBE were each set to relax the defect in that cell, and to move one light atom there along its stiffest axis. All keep that one lattice. Each method's own would change its values. There is no dispersion term, spin–orbit coupling, temperature or zero-point expansion of the lattice.", "lab_check": "For modes of heavier atoms, r²SCAN passed a check against 45 measured lines in semiconductors, with none in an oxide. It found no mode for one. Its harmonic values of the rest were 2.0% off on average and 9% at worst, and its changes between defects in one host were 8% off, with the right sign in 269 of the 270 that were over 3%. HSE06 was about 2% off, and PBEsol and RPBE 3 to 4% too low. Over both H and heavier atoms, 45 isotope shifts were 4.6% off. Most of the measured lines were read in abstracts, reviews and tables, and no mode in a gap of the host's bands was among them.", "known_error": "In 95 defects in oxides, nitrides and other crystals with wide gaps, a cell of about twice this size changed local modes by 0.5% on average and 2.6% at most, but for one that relaxed otherwise. A 2×2×2 k-mesh changed those of about 120 defects by 0.2% on average and 3% at most. Harder PAW files at 950 eV changed 115 defects' modes by 0.5% on average and 7% at most. Moving every atom changed three defects' by at most 0.2%. A mode near a band's edge can count as local in one cell and not in another, and one can be missed if it's weakly localised, above all in a gap, or if it lies mostly on a displaced neighbour. Under 1,000 cm⁻¹ HSE06's values, which come from its forces, are now and then rough. ", "definitions": "A local mode here lies outside the perfect crystal's phonon bands (over 1% above their top, or in a gap and 2.5% clear of them), and has at least 30% of its kinetic energy on the light atoms and their neighbours. The defect's other atoms may have modes of their own, which are given apart, and only where they were calculated and lie over 2% above the bands. The point group is that of the atoms within about 3 Å of the defect, to 0.05 Å. Modes that it makes degenerate are given as one, at their mean, since the cell's shape and its k-points can split them, and can lower the point group too. Wavenumbers are harmonic unless they're called anharmonic, and are for each element's commonest isotope. Whether a mode shows in infrared absorption or Raman scattering isn't calculated. A light atom's force constants and own wavenumbers are with every other atom held, along its three principal axes, and aren't lines of a spectrum. Its quartiles are those of the wavenumbers among which its kinetic energy along that axis is shared once all atoms move. Inside the host's bands these are rough, since they rest mostly on the perfect crystal's force constants, and are no sharp lines. A small v is a vacancy.", "structure_in_r²SCAN": {"shape": "One F lies between the sites, with 3 Hf at 2.13 to 2.45 Å and 6 O at 2.25 to 2.58 Å.", "point_group": "C1", "atoms_Å": {"F#1": "0.000 0.000 0.000", "Hf#2": "-1.000 -0.028 1.886", "O#3": "0.821 -1.118 -1.769", "Hf#4": "-0.552 -2.131 -0.618", "O#5": "-0.004 -1.815 1.457", "O#6": "-1.788 1.509 0.558", "O#7": "1.208 2.061 -0.457", "Hf#8": "2.157 0.345 -1.101", "O#9": "-2.243 -1.091 0.321", "O#10": "0.692 1.081 2.239"}, "largest_force_left_eV/Å": 0.008}, "electrons_in_r²SCAN": {"net_spin_μB": 0, "least_gap_within_one_spin_at_the_k_point_eV": 4.67, "energies_of_other_net_spins_above_it_unrelaxed_eV": {"2 μB": 4.75}}, "top_of_the_host's_phonon_bands_in_r²SCAN": "820 cm⁻¹, from the force constants of a perfect cell of 144 sites. Those lack the long-range field of the longest longitudinal optical waves, which may lie higher, or in a gap. Without that field a gap among the optical bands can also close, and a mode in it then isn't listed.", "local_modes": "In r²SCAN none was found about F#1, whose motion is shared among the host's own modes, or only weakly localised.", "light_atoms_in_r²SCAN": [{"atom": "F#1", "neighbours_Å": {"Hf#2": 2.135, "O#3": 2.248, "Hf#4": 2.286, "O#5": 2.328, "O#6": 2.405, "O#7": 2.432, "Hf#8": 2.446, "O#9": 2.515, "O#10": 2.581}, "principal_axes": [{"axis": "-0.47 0.12 0.87", "force_constant_eV/Å²": 15.8, "own_wavenumber_cm⁻¹": 475, "quartiles_cm⁻¹": [290, 460, 600]}, {"axis": "0.04 0.99 -0.12", "force_constant_eV/Å²": 11.1, "own_wavenumber_cm⁻¹": 399, "quartiles_cm⁻¹": [240, 390, 480]}, {"axis": "0.88 0.02 0.47", "force_constant_eV/Å²": 4.11, "own_wavenumber_cm⁻¹": 242, "quartiles_cm⁻¹": [150, 150, 210]}]}], "own_wavenumber_of_F#1_along_its_stiffest_axis": {"by_method_cm⁻¹": {"r²SCAN": 475, "HSE06": 473, "PBEsol": 467, "RPBE": 469}, "methods'_range_as_%_of_their_mean": 1.8}, "bonds_by_method_Å": {"F#1–Hf#2": {"r²SCAN": 2.135, "HSE06": 2.125, "PBEsol": 2.132, "RPBE": 2.157}}, "host_crystal": {"primitive_cell_Å": ["5.1136 0.0000 -0.0068", "0.0000 5.1816 0.0000", "-0.8647 0.0000 5.2237"], "supercell_matrices": {"96 sites": [[0, 0, -2], [2, 0, 1], [-1, -2, 0]]}}, "run_times": ["r²SCAN relaxation, force constants and local modes, in VASP, in the small cell (97 atoms): 2,167 s on 16 vCPUs (AMD EPYC).", "HSE06 relaxation and displacements, in VASP, in the small cell (97 atoms): 4,117 s on 32 vCPUs (Intel Xeon).", "PBEsol relaxation and displacements, in VASP, in the small cell (97 atoms): 1,066 s on 16 vCPUs (AMD EPYC).", "RPBE relaxation and displacements, in VASP, in the small cell (97 atoms): 1,479 s on 16 vCPUs (AMD EPYC).", "r²SCAN single point at another spin, in VASP, in the small cell (97 atoms): 301 s on 32 vCPUs (Intel Xeon)."]}